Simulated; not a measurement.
{"formula": "P2TeS6", "space_group": "R3", "property": "Bader charges", "method": {"name": "r²SCAN+rVV10, with Bader's analysis of the density", "program": "our DFT code", "known_error": "In our tests on over 100 crystals, our DFT code's and VASP's mean charges of an element differed by 0.01 e in the median, and by about 0.3 e at most, in perchlorates, where our DFT code's match a calculation with all the electrons."}, "notes": ["A Bader charge is not an oxidation state: in a salt it's usually smaller, and in an alloy it also counts how the atoms share the space.", "Our own script averages the atoms' charges, and gives any maximum of the density on a bond between two like atoms of a non-metal or metalloid to those atoms.", "The values leave out spin–orbit coupling.", "The remaining notes are on the crystal's structure and ground state.", "The gap in r²SCAN+rVV10 is typically 20 to 30% too narrow, by our tests.", "With spin–orbit coupling a gap in r²SCAN+rVV10 is usually too narrow, so it needn't be nearer the real one than the gap without."], "values": {"mean_charges_e": {"P": 1.35, "Te": 1.25, "S": -0.66}, "mean_basin_volumes_Å3": {"P": 10.9, "Te": 20.6, "S": 28.4}}, "structure": {"cell": {"a": 6.141, "c": 19.541}, "sites": [["P", "3a", 0, 0, 0], ["P", "3a", 0, 0, 0.1136], ["Te", "3a", 0, 0, 0.3896], ["S", "9b", 0, 0.6828, 0.1427], ["S", "9b", -0.0084, 0.3126, 0.9712]], "relaxed_in": "r²SCAN+rVV10", "starting_structure": "a guess, made by putting other elements into another crystal's structure, and relaxing or resizing it with learned potentials"}, "ground_state": {"method": "r²SCAN+rVV10", "program": "our DFT code", "energy_above_hull_meV_per_atom": 0, "magnetic_order": "none"}, "run_times": {"this_property": ["Our DFT code, r²SCAN+rVV10 single point with Bader charges (9 atoms, 200 k-points): 26 s on 4 vCPUs (AMD EPYC)."]}}